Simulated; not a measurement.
{"property": "energy of slip along a plane", "host": "Ag", "host_structure": "fcc", "slip": "slip by 1/2[1 -1 0] on (1 1 0)", "series": ["The slip by 1/2[1 -1 0] on (1 1 0) in fcc crystals", "Slip in fcc Ag"], "definition": "It's the generalised stacking-fault energy: the excess over the perfect crystal, for each unit of area, as the crystal above a plane slips on that below. Its highest value is the unstable fault energy, and isn't a dislocation's Peierls barrier. On the straight path the atoms and the cell relax only along the normal. Its second half mirrors its first. No atom relaxes along the vector, and the plane keeps its smallest cell, so a lower route may exist.", "method": "r²SCAN, with plane waves and PAW, in a leaning periodic cell of 15 atoms with no vacuum, and one slip plane in its 22 Å. The learned potential PET-MAD mapped 121 shifts, up to 1.0 Å to either side of the straight path. It found no route over 4% lower, and r²SCAN's top fell by under 2% when it was shaken and freed sideways. The plane waves faded out smoothly about a cutoff of 420 eV, with Gaussian smearing of 0.2 eV, and energies are taken to zero width. It was relaxed on 16×11×2 (generalised) k-points, and its energy is on 30×21×4 (generalised). The DFT code's search for lower electronic states ran on each final structure, and included magnetic ones. PBEsol, RPBE and LDA repeated the highest points as single points on r²SCAN's structures, at 330, 330 and 330 eV. The structures were scaled by 0.988 for PBEsol, 1.026 for RPBE and 0.975 for LDA, which brings the pure host to that functional's own volume. There is no spin–orbit coupling, and no vibration or temperature. Neighbours are listed out to 3.54 Å, or to 1.22 times the nearest one's distance if that is more.", "known_errors": "The energy of slip hasn't been checked against measurements. Cells half as long again moved six curves' tops by 0.3% on average. A search on a wider grid, with about four times the points, found no lower unbroken path for any of 20 curves drawn at random.", "geometry_r2SCAN": {"vector_in_the_printed_cells_ang": [2.903, 0.0, 0.0], "its_length_ang": 2.903, "gap_between_the_atomic_planes_ang": 1.451}, "straight_path": {"highest_energy_mJ_per_m2": {"r2SCAN": 418, "PBEsol": 503, "RPBE": 343, "LDA": 544}, "agreement": "The methods agree on the sign. They span 201, or 44% of their mean size.", "its_share_of_the_vector": 0.5, "steepest_slope_r2SCAN_GPa": 4.67, "curve_r2SCAN": {"share_of_the_vector": [0.1, 0.2, 0.3, 0.4, 0.5], "energy_mJ_per_m2": [51.0, 174, 301, 388, 418], "restoring_stress_GPa": [3.4, 4.67, 3.85, 2.05, 0.0], "expansion_along_the_normal_ang": [0.0, 0.03, 0.08, 0.12, 0.14], "shortest_distance_across_the_plane_ang": ["Ag–Ag 2.79", "Ag–Ag 2.73", "Ag–Ag 2.70", "Ag–Ag 2.70", "Ag–Ag 2.70"]}, "at_the_highest_point_r2SCAN": {"on_the_coarser_mesh_mJ_per_m2": 424, "nearest_inequivalent_atoms": [{"element": "Ag", "height_ang": -5.15, "neighbours_ang": "4 Ag at 2.894, 7 Ag at 2.904, 1 Ag at 2.937", "bader_charge_e": 0.0}, {"element": "Ag", "height_ang": -3.72, "neighbours_ang": "1 Ag at 2.840, 1 Ag at 2.889, 4 Ag at 2.894, 2 Ag at 2.903, 4 Ag at 2.929", "bader_charge_e": 0.0}, {"element": "Ag", "height_ang": -2.21, "neighbours_ang": "4 Ag at 2.847, 2 Ag at 2.903, 4 Ag at 2.929, 1 Ag at 2.937, 2 Ag at 3.413", "bader_charge_e": 0.0}, {"element": "Ag", "height_ang": -0.88, "neighbours_ang": "2 Ag at 2.699, 1 Ag at 2.840, 4 Ag at 2.847, 2 Ag at 2.903, 2 Ag at 3.413", "bader_charge_e": -0.01}], "cell_ang": [[2.903, 0.0, 0.0], [0.0, 4.105, 0.0], [0.0, -2.053, 21.908]], "atoms_ang": ["Ag 1.451 2.053 0.786", "Ag 0.000 0.000 2.236", "Ag 1.451 2.053 3.685", "Ag 0.000 0.000 5.140", "Ag 1.451 2.053 6.574", "Ag 0.000 0.000 8.077", "Ag 1.451 2.053 9.413", "Ag 1.451 0.000 11.166", "Ag 0.000 2.053 12.503", "Ag 1.451 0.000 14.006", "Ag 0.000 2.053 15.439", "Ag 1.451 0.000 16.895", "Ag 0.000 2.053 18.344", "Ag 1.451 0.000 19.794", "Ag 0.000 2.053 21.244"]}}, "perfect_crystal_r2SCAN": {"space_group": "Fm-3m (225)", "unstrained_cell_to_which_the_indices_refer": {"a_ang": 4.105, "b_ang": 4.105, "c_ang": 4.105, "alpha": 90.0, "beta": 90.0, "gamma": 90.0}, "bulk_modulus_at_fixed_shape_and_sites_GPa": 103, "atoms": [{"element": "Ag", "neighbours_ang": "12 Ag at 2.903", "bader_charge_e": 0.0}]}, "run_times": ["r²SCAN relaxation of the perfect crystal, in the DFT code (1 atoms): 11 s on 8 vCPUs (AMD EPYC).", "a search of paths of slip on the learned potential PET-MAD (9 atoms): 23 s on 16 vCPUs (Intel Xeon).", "r²SCAN single points of the perfect crystal, in the DFT code (15 atoms): 276 s on 8 vCPUs (AMD EPYC).", "r²SCAN relaxations and single points along a slip, in the DFT code (15 atoms): 958 s on 16 vCPUs (AMD EPYC).", "r²SCAN relaxations and single points along a slip, in the DFT code, in which at least one calculation stopped for want of memory (15 atoms): 330 s on 16 vCPUs (AMD EPYC).", "PBEsol search for the perfect crystal's volume, in the DFT code (1 atoms): 5 s on 8 vCPUs (AMD EPYC).", "PBEsol single points on r²SCAN's structures, in the DFT code (15 atoms): 467 s on 16 vCPUs (Intel Xeon).", "RPBE search for the perfect crystal's volume, in the DFT code (1 atoms): 6 s on 8 vCPUs (AMD EPYC).", "RPBE single points on r²SCAN's structures, in the DFT code (15 atoms): 101 s on 16 vCPUs (AMD EPYC).", "LDA search for the perfect crystal's volume, in the DFT code (1 atoms): 4 s on 8 vCPUs (AMD EPYC).", "LDA single points on r²SCAN's structures, in the DFT code (15 atoms): 82 s on 16 vCPUs (AMD EPYC)."]}